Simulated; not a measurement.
{"formula": "Sr2Zn2Sb2O", "space_group": "P6_3/mmc", "property": "Bader charges", "method": {"name": "r²SCAN, with Bader's analysis of the density", "program": "our DFT code", "known_error": "In our tests on over 100 crystals, our DFT code's and VASP's mean charges of an element differed by 0.01 e in the median, and by about 0.3 e at most, in perchlorates, where our DFT code's match a calculation with all the electrons."}, "notes": ["Sites are numbered by element in the order of the structure's list, and are given only where an element's atoms differ by 0.05 e or more.", "A Bader charge is not an oxidation state: in a salt it's usually smaller, and in an alloy it also counts how the atoms share the space.", "Our own script averages the atoms' charges, and gives any maximum of the density on a bond between two like atoms of a non-metal or metalloid to those atoms.", "The values leave out spin–orbit coupling.", "The remaining notes are on the crystal's structure and ground state.", "The gap of an oxide of Zn, Cd, In or tetravalent Sn in r²SCAN is often half the real one.", "With spin–orbit coupling a gap in r²SCAN is usually too narrow, so it needn't be nearer the real one than the gap without."], "values": {"mean_charges_e": {"Sr": 1.49, "Zn": 0.45, "Sb": -1.23, "O": -1.41}, "charges_of_unlike_sites_e": {"Sr1": 1.43, "Sr2": 1.54}, "mean_basin_volumes_Å3": {"Sr": 19.7, "Zn": 16.0, "Sb": 41.3, "O": 15.3}}, "structure": {"cell": {"a": 4.458, "c": 19.675}, "sites": [["Sr", "2a", 0, 0, 0], ["Sr", "2b", 0, 0, 0.25], ["Zn", "4f", "1/3", "2/3", 0.1478], ["Sb", "4f", "1/3", "2/3", 0.6098], ["O", "2c", "1/3", "2/3", 0.25]], "relaxed_in": "r²SCAN", "starting_structure": "a guess, made by putting other elements into another crystal's structure, and relaxing or resizing it with learned potentials"}, "ground_state": {"method": "r²SCAN", "program": "our DFT code", "energy_above_hull_meV_per_atom": 0, "magnetic_order": "none"}, "run_times": {"this_property": ["Our DFT code, r²SCAN single point with Bader charges (14 atoms, 162 k-points): 24 s on 4 vCPUs (AMD EPYC)."]}}